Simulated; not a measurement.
{"series": "Adsorption of the hydrides of Si, P, S and Cl on hydroxylated anatase TiO₂(001), with 4.7 terminal OH per nm²", "what_changes": "the element", "about": "These values are gathered from the members' own records, and the series may have further members that aren't given here. A pair of members is compared in the methods that have both. The methods disagree on it if two put it in opposite orders, each by more than any stated margin, and it's otherwise too close to tell if one is within that margin. Signs are counted likewise. A percentage is null where the mean size is within the margin. Agreement between methods doesn't show that they're right.", "quantities": [{"quantity": "adsorption energy, in eV", "methods_and_checks": ["Plane-wave PAW DFT, with one adsorbate in a periodic slab's cell. A learned potential proposed the poses, r²SCAN+rVV10 relaxed the best, and the other functionals took its lowest structure, which they relaxed again on metals and left as it was elsewhere, so another form may be lower in them. Each value is for the lowest structure found in which the adsorbate stays whole, counted from the clean slab and the free adsorbate, and is negative for binding. A member that reacted in every start, or in effect in its lowest structure, is missing. Reactions weren't searched for and no barrier was calculated, so a member with no remark on a lower product may be only metastable too. Members can also differ in their cell, as each one's coverage shows, and unlike surfaces in their slab's thickness and in how fully they're ended."], "members": [{"member": "SiH4", "note": "0.8 per nm²; no bond to the surface; its class is unchecked against measurements", "r²SCAN+rVV10": -0.26, "rev-vdW-DF2": -0.22, "RPBE-D3": -0.32, "HSE06-D3": -0.35, "ωB97M-V": -0.29}, {"member": "H2S", "note": "0.8 per nm²; hydrogen-bonded; its class is unchecked against measurements", "r²SCAN+rVV10": -0.45, "rev-vdW-DF2": -0.43, "RPBE-D3": -0.46, "HSE06-D3": -0.49, "ωB97M-V": -0.38}, {"member": "HCl", "note": "0.8 per nm²; hydrogen-bonded; its class is unchecked against measurements", "r²SCAN+rVV10": -0.53, "rev-vdW-DF2": -0.49, "RPBE-D3": -0.47, "HSE06-D3": -0.54, "ωB97M-V": -0.38}], "agreement": {"margin": 0.05, "all methods": {"on_each_member's_sign": {"agree": 3, "disagree": 0}, "on_each_pair's_order": {"agree": 2, "disagree": 0, "too_close_to_tell": 1}}, "rev-vdW-DF2 against r²SCAN+rVV10": {"on_each_member's_sign": {"agree": 3, "disagree": 0}, "on_each_pair's_order": {"agree": 3, "disagree": 0}, "mean_difference": 0.0333, "mean_absolute_difference_as_percent_of_the_mean_size": 8.1, "mean_absolute_difference_in_changes_between_members_as_percent_of_their_mean_size": 7.4}, "RPBE-D3 against r²SCAN+rVV10": {"on_each_member's_sign": {"agree": 3, "disagree": 0}, "on_each_pair's_order": {"agree": 2, "disagree": 0, "too_close_to_tell": 1}, "mean_difference": -0.00333, "mean_absolute_difference_as_percent_of_the_mean_size": 10.5, "mean_absolute_difference_in_changes_between_members_as_percent_of_their_mean_size": 44.4}, "HSE06-D3 against r²SCAN+rVV10": {"on_each_member's_sign": {"agree": 3, "disagree": 0}, "on_each_pair's_order": {"agree": 2, "disagree": 0, "too_close_to_tell": 1}, "mean_difference": -0.0467, "mean_absolute_difference_as_percent_of_the_mean_size": 11.3, "mean_absolute_difference_in_changes_between_members_as_percent_of_their_mean_size": 29.6}, "ωB97M-V against r²SCAN+rVV10": {"on_each_member's_sign": {"agree": 3, "disagree": 0}, "on_each_pair's_order": {"agree": 2, "disagree": 0, "too_close_to_tell": 1}, "mean_difference": 0.0633, "mean_absolute_difference_as_percent_of_the_mean_size": 20.2, "mean_absolute_difference_in_changes_between_members_as_percent_of_their_mean_size": 66.7}}}]}